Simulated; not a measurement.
{"material": "Pnma Bi₂S₃(100) on F-43m AlAs(110)", "family": "junctions of semiconductors and insulators", "design": {"substrate": "AlAs", "film": "Bi2S3", "fit": 1}, "method": "One abrupt interface between two stoichiometric slabs in vacuum, at 0 K, with the film strained to the substrate. Indices are on the axes of each space group's standard setting. Each crystal was relaxed beforehand in r²SCAN+rVV10 in VASP. The learned potential PET-MAD ranked its faces and endings, and with D3 chose the arrangement, and but for magnetic metals and some other magnets set the film's thinning and inner displacements and each slab's far face, which DFT holds as they are. r²SCAN+rVV10 in our DFT code (PAW, 480 eV, dipole correction) relaxed up to 6 Å on each side of the interface, and the same atoms of each slab alone, for up to three pairs of endings. The values are those of the pair with the highest work of separation less the cost of its two cuts, which is the potential's less what the bare slabs gain in DFT. Band edges are those of the unstrained bulk crystals in HSE06, plus any spin–orbit shift, lined up by the atoms' potentials in each slab's middle, and followed to the interface along any field there. The spin–orbit shifts of Bi₂S₃ are HSE06's own, on that build. They're how far the whole zone's edges move, against the mean potential, when the coupling is turned on. The spin–orbit shifts of AlAs are from r²SCAN in VASP.", "check_against_measurements": {"summary": "The valence offsets were compared with published measurements on 103 pairs, whatever face was measured, and the conduction offsets on 40, many of them derived from measured gaps. They were 0.91 and 0.93 eV off (root mean square). Half of the valence offsets were within 0.38 eV, but 19 missed by over 1 eV, and the worst by 3.9 eV. Sorted afterwards, those with a face that is said to be made neutral by a partly filled plane, or with a warning of a field, did no better than predicting no change, and those with a gap of over 6 eV were about 1.2 eV off. The work and the dipole are unchecked. About a fifth of the library was added after this comparison: most of its magnets, ordered alloys and semimetals, every crystal of over 24 atoms, and those with Pr, Nd or a noble gas.", "properties": {"valence offset": {"bar": "missed, with a mean error in a change of 0.92 eV, against a bar of 0.35 and 1.76 for predicting no change", "least_change_taken_as_resolved": "0.95 eV"}, "conduction offset": {"bar": "missed, with a mean error in a change of 0.70 eV, against a bar of 0.35 and 1.42 for predicting no change", "least_change_taken_as_resolved": "0.95 eV"}}}, "known_limit": "Our DFT code often warns that a k-mesh, which is shifted off Γ, lacks the crystal's symmetry. For 107 bulk crystals with that warning, the HSE06 gaps were within 0.1 eV of VASP's. Its effect on the slabs is untested.", "warnings": ["Nothing tests how far the two crystals would react in time, or whether this interface could be grown. Other faces, endings or oxygen contents can give very different values."], "caution": "Some of these results are doubtful; see the notes after them.", "substrate": {"formula": "AlAs", "space_group": "F-43m", "lattice_lengths_A": [5.667, 5.667, 5.667], "face": "(110)", "cells_in_the_ending": 1, "outer_planes_before_relaxing": "AlAs, AlAs at 2.0 Å", "on_the_relaxed_bare_face": "each element's outermost atom lies at a depth of 0.0 Å for As and 0.7 Å for Al", "hse06_gap_eV": 1.98, "r2scan_rvv10_gap_without_spin_orbit_coupling_eV": 1.76, "spin_orbit_coupling_included": true, "bare_ionisation_energy_eV": 5.74, "bare_electron_affinity_eV": 3.76}, "film": {"formula": "Bi2S3", "space_group": "Pnma", "lattice_lengths_A": [11.379, 3.986, 11.102], "face": "(100)", "cells_in_the_ending": 1, "outer_planes_before_relaxing": "S, Bi at 0.6 Å, S at 1.0 Å, S at 1.9 Å", "on_the_relaxed_bare_face": "each element's outermost atom lies at a depth of 0.0 Å for S and 0.7 Å for Bi", "note": "The lattice lengths are the unstrained crystal's, and the bare levels the strained film's.", "hse06_gap_eV": 1.47, "r2scan_rvv10_gap_without_spin_orbit_coupling_eV": 1.64, "spin_orbit_coupling_included": true, "bare_ionisation_energy_eV": 6.13, "bare_electron_affinity_eV": 4.66}, "fit": "1 cell of Bi₂S₃(100) on 2 of AlAs(110), with [010] along [1-10], in 45.4 Å² and 76 atoms; the film is strained by +2.1% and +0.5% in the plane and −0.7% along its normal", "values": {"valence_offset_eV": -1.17, "conduction_offset_eV": -1.69, "work_of_separation_J_per_m2": 0.51, "shortest_distance_across_A": 2.39, "interface_dipole_eV": -0.79, "alignment": "staggered (type II), with the lower conduction edge in Bi₂S₃ and the higher valence edge in AlAs"}, "standard_errors": {}, "definitions": {"valence_offset_eV": "The film's valence edge less the substrate's.", "conduction_offset_eV": "The film's conduction edge less the substrate's.", "work_of_separation_J_per_m2": "The energy to part the interface into two relaxed slabs, with the film still strained.", "shortest_distance_across_A": "The shortest distance between an atom of the substrate and one of the film.", "interface_dipole_eV": "How far joining raises the film's levels against the substrate's, from where a common vacuum level puts them."}, "search": ["the learned potential PET-MAD, with D3's dispersion, relaxed 32 placings, and has a work of separation of 0.51 J/m² for this one", "AlAs ends, before relaxing and in one cell of its face, in AlAs, AlAs at 2.0 Å", "Bi₂S₃ ends, before relaxing and in one cell of its face, in S, Bi at 0.6 Å, S at 1.0 Å, S at 1.9 Å"], "other_endings": [], "bonding": "shortest distance across 2.39 Å (S–Al, the film's atom first); contacts within 1.17 times their covalent radii and 0.7 Å of both atoms' shortest: S–Al 2.2 per nm² at 2.39 Å", "structure": {"cell_A": [[4.007, 0.0, 0.0], [0.0, 11.334, 0.0], [0.0, 0.0, 53.76]], "symbols": "Al As Al As Al As Al As Al As Al As Al As Al As Al As Al As Al As Al As Al As Al As Al As Al As Al As Al As S Bi S S Bi Bi S S Bi S S Bi S S Bi Bi S S Bi S S Bi S S Bi Bi S S Bi S S Bi S S Bi Bi S S Bi S", "substrate_atoms": 36, "positions_from_the_learned_potential_A": [[4.0, 10.91, 7.38], [2.0, 4.08, 6.7], [2.0, 2.85, 8.83], [4.01, 1.43, 8.94], [0.0, 11.32, 10.94], [2.0, 4.22, 10.9], [2.0, 2.83, 12.93], [0.0, 1.42, 12.93], [0.0, 0.0, 14.93], [2.0, 4.25, 14.93], [2.0, 2.83, 16.93], [0.0, 1.42, 16.93], [4.01, 0.03, 18.97], [2.0, 4.21, 18.97], [2.0, 2.79, 21.0], [4.01, 1.38, 21.04], [4.0, 11.06, 22.91], [2.01, 4.21, 23.08], [4.0, 5.24, 7.38], [2.0, 9.75, 6.7], [2.0, 8.52, 8.83], [4.01, 7.09, 8.94], [0.0, 5.65, 10.94], [2.0, 9.89, 10.9], [2.0, 8.5, 12.93], [0.0, 7.08, 12.93], [0.0, 5.67, 14.93], [2.0, 9.92, 14.93], [2.0, 8.5, 16.93], [0.0, 7.08, 16.93], [4.01, 5.63, 18.89], [2.0, 9.94, 18.9], [2.0, 8.58, 20.95], [4.0, 7.14, 20.83], [0.0, 5.39, 22.43], [2.0, 9.71, 23.03], [1.99, 6.34, 47.06], [4.0, 7.97, 46.34], [3.99, 3.38, 46.12], [1.99, 9.96, 45.16], [1.99, 4.57, 44.91], [4.0, 0.76, 44.37], [4.0, 7.03, 43.98], [1.99, 2.14, 43.22], [1.99, 8.81, 42.82], [4.0, 10.62, 42.17], [1.99, 4.97, 41.36], [3.99, 3.18, 40.74], [3.99, 7.82, 40.31], [1.99, 1.37, 39.51], [1.99, 6.5, 39.14], [3.99, 10.47, 38.75], [3.99, 4.26, 38.38], [1.99, 9.15, 37.57], [1.99, 2.46, 37.15], [3.99, 0.68, 36.53], [1.99, 6.35, 35.7], [4.0, 8.14, 35.09], [3.99, 3.49, 34.66], [1.99, 9.94, 33.86], [1.99, 4.8, 33.48], [3.99, 0.84, 33.1], [3.99, 7.05, 32.72], [1.99, 2.16, 31.92], [1.99, 8.85, 31.5], [3.99, 10.64, 30.88], [2.0, 4.89, 30.0], [4.0, 3.02, 29.35], [3.99, 7.74, 29.06], [2.0, 1.35, 28.16], [1.99, 6.36, 27.84], [4.0, 10.1, 27.62], [4.0, 4.28, 27.0], [2.0, 9.07, 26.29], [2.0, 2.46, 25.75], [4.0, 0.76, 25.06]], "relaxed_positions_A": [[4.0, 10.91, 7.38], [2.0, 4.08, 6.7], [2.0, 2.85, 8.83], [4.01, 1.43, 8.94], [0.0, 11.32, 10.94], [2.0, 4.22, 10.9], [2.0, 2.83, 12.93], [0.0, 1.42, 12.93], [0.0, 0.0, 14.93], [2.0, 4.25, 14.93], [2.0, 2.83, 16.93], [0.0, 1.42, 16.93], [4.01, 0.03, 18.97], [2.0, 4.21, 18.97], [2.0, 2.79, 21.01], [4.01, 1.38, 21.05], [4.0, 11.03, 22.9], [2.0, 4.21, 23.1], [4.0, 5.24, 7.38], [2.0, 9.75, 6.7], [2.0, 8.52, 8.83], [4.01, 7.09, 8.94], [0.0, 5.65, 10.94], [2.0, 9.89, 10.9], [2.0, 8.5, 12.93], [0.0, 7.08, 12.93], [0.0, 5.67, 14.93], [2.0, 9.92, 14.93], [2.0, 8.5, 16.93], [0.0, 7.08, 16.93], [4.01, 5.63, 18.9], [2.0, 9.94, 18.92], [2.0, 8.57, 20.96], [4.01, 7.13, 20.84], [-0.0, 5.4, 22.47], [2.0, 9.68, 23.07], [2.0, 6.35, 47.01], [4.0, 7.98, 46.3], [4.0, 3.39, 46.08], [2.0, 9.97, 45.12], [2.0, 4.58, 44.87], [4.0, 0.77, 44.33], [4.0, 7.04, 43.94], [2.0, 2.15, 43.18], [2.0, 8.82, 42.78], [4.0, 10.63, 42.13], [1.99, 4.98, 41.32], [3.99, 3.19, 40.7], [4.0, 7.83, 40.27], [1.99, 1.38, 39.47], [1.99, 6.51, 39.09], [4.0, 10.48, 38.71], [4.0, 4.27, 38.34], [1.99, 9.16, 37.53], [1.99, 2.47, 37.11], [4.0, 0.69, 36.49], [2.0, 6.36, 35.66], [4.0, 8.15, 35.05], [4.0, 3.5, 34.62], [2.0, 9.95, 33.81], [1.99, 4.82, 33.44], [4.0, 0.85, 33.06], [4.0, 7.06, 32.68], [2.0, 2.17, 31.88], [1.99, 8.86, 31.45], [4.0, 10.65, 30.84], [2.0, 4.91, 30.0], [4.0, 3.04, 29.3], [4.0, 7.78, 29.05], [2.0, 1.37, 28.16], [2.0, 6.39, 27.86], [4.0, 10.18, 27.55], [4.0, 4.3, 26.96], [1.99, 9.06, 26.3], [2.0, 2.47, 25.71], [4.0, 0.74, 25.06]], "largest_force_eV_per_A": 0.031}, "notes_on_the_results": {"warnings": ["The comparison with measurements had no search of the whole zone, and took every spin–orbit shift from r²SCAN, so it doesn't test how the edges of Bi₂S₃ are found here."]}, "run_times": ["structure search with the learned potential PET-MAD and D3 (76 atoms): 230 s on 16 vCPUs (AMD EPYC).", "r²SCAN+rVV10 potentials and edges of a bulk crystal in our DFT code, 2 runs (2 to 20 atoms): 4 to 10 s each on 16 vCPUs (AMD EPYC, Intel Xeon).", "HSE06 band edges of a bulk crystal in our DFT code (2 atoms): 6 s on 16 vCPUs (AMD EPYC).", "HSE06 band edges of a bulk crystal in our DFT code (20 atoms): 10 s on 60 vCPUs (AMD EPYC).", "r²SCAN+rVV10 relaxation of a slab in our DFT code, 3 runs (36 to 76 atoms): 17 to 126 s each on 16 vCPUs (AMD EPYC, Intel Xeon).", "r²SCAN+rVV10 single point of a slab in our DFT code, 3 runs (36 to 76 atoms): 14 to 100 s each on 16 vCPUs (AMD EPYC, Intel Xeon).", "HSE06 band edges of AlAs, at listed points and over the zone, in our DFT code (2 atoms): 8 s on 16 vCPUs (AMD EPYC).", "HSE06 band edges of Bi₂S₃, at listed points and over the zone, in our DFT code (20 atoms): 26 s on 16 vCPUs (AMD EPYC).", "HSE06 band edges of Bi₂S₃ over the zone, without and with spin–orbit coupling, each started from r²SCAN, in our DFT code (20 atoms): 191 s on 16 vCPUs (Intel Xeon)."]}